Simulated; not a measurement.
{"formula": "Y3AlTiS7", "space_group": "P6_3", "property": "Bader charges", "method": {"name": "r²SCAN, with Bader's analysis of the density", "program": "our DFT code", "known_error": "In our tests on over 100 crystals, our DFT code's and VASP's mean charges of an element differed by 0.01 e in the median, and by about 0.3 e at most, in perchlorates, where our DFT code's match a calculation with all the electrons."}, "notes": ["Sites are numbered by element in the order of the structure's list, and are given only where an element's atoms differ by 0.05 e or more.", "A Bader charge is not an oxidation state: in a salt it's usually smaller, and in an alloy it also counts how the atoms share the space.", "Our own script averages the atoms' charges, and gives any maximum of the density on a bond between two like atoms of a non-metal or metalloid to those atoms.", "The remaining notes are on the crystal's structure and ground state.", "r²SCAN can choose the wrong magnetic order, or give one to a crystal that really has none."], "caution": "The crystal's structure or ground state is in some doubt; see the notes after the results.", "values": {"mean_charges_e": {"Y": 2.03, "Al": 2.36, "Ti": 1.45, "S": -1.41}, "charges_of_unlike_sites_e": {"S1": -1.45, "S2": -1.44, "S3": -1.37}, "mean_basin_volumes_Å3": {"Y": 14.7, "Al": 4.9, "Ti": 10.3, "S": 27.1}}, "structure": {"cell": {"a": 9.618, "c": 6.227}, "sites": [["Y", "6c", 0.1538, 0.3801, 0], ["Al", "2b", "1/3", "2/3", 0.4262], ["Ti", "2a", 0, 0, 0.3411], ["S", "2b", "1/3", "2/3", 0.7862], ["S", "6c", 0.092, 0.5712, 0.2715], ["S", "6c", 0.1036, 0.2378, 0.5945]], "relaxed_in": "r²SCAN", "starting_structure": "a guess, made by putting other elements into another crystal's structure, and relaxing or resizing it with learned potentials"}, "ground_state": {"method": "r²SCAN", "program": "our DFT code", "energy_above_hull_meV_per_atom": 29, "magnetic_order": "antiferromagnetic", "kind_of_order_is_decided_in_this_method": false}, "notes_on_the_results": {"notes": ["The remaining notes are on the crystal's structure and ground state.", "The magnetic order is undecided, since the lowest states are too close to rank with confidence.", "A distortion to a lower symmetry strains the crystal by up to 0.5% and shifts atoms by up to 0.04 Å, which is averaged out in the structure that is given.", "Calculated moments can open a gap as narrow as this crystal's in one that is really a metal, as r²SCAN's do in TaSe₂, though a real gap may also be wider."]}, "run_times": {"this_property": ["Our DFT code, r²SCAN single point with Bader charges (48 atoms, 48 k-points, spin-polarised): 3.5 min on 16 vCPUs (AMD EPYC)."]}}